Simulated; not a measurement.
{"series": "Local modes of N_O–Si_La in hexagonal La₂O₃, by charge", "what_changes": "the charge", "about": "These values are gathered from the members' own records, and the series may have further members that aren't given here. A pair of members is compared in the methods that have both. The methods disagree on it if two put it in opposite orders, each by more than any stated margin, and it's otherwise too close to tell if one is within that margin. Signs are counted likewise. A percentage is null where the mean size is within the margin. Agreement between methods doesn't show that they're right.", "quantities": [{"quantity": "the harmonic wavenumber of the highest local vibrational mode of the defect's light atoms and their neighbours, in cm⁻¹", "methods_and_checks": ["Plane-wave PAW DFT in VASP, by finite displacements, in cells of 64 to 224 sites. Each method relaxes the defect itself, on one fixed lattice. A mode counts as local only outside the host's phonon bands, so a defect with none may still vibrate faster than one whose mode lies in a gap between them. Another method's value is for the mode that is highest in r²SCAN, though it may not be that method's own highest. It's r²SCAN's value times their ratio, which may be from a smaller cell or fewer k-points. A small v is a vacancy. For modes of heavier atoms, r²SCAN passed a check against 45 measured lines in semiconductors, with none in an oxide. It found no mode for one. Its harmonic values of the rest were 2.0% off on average and 9% at worst, and its changes between defects in one host were 8% off, with the right sign in 269 of the 270 that were over 3%. HSE06 was about 2% off, and PBEsol and RPBE 3 to 4% too low."], "members": [{"member": "-2", "note": "In r²SCAN it lies 20% above the host's phonon bands. The light atom with the largest share is N (72%), which is nearest to Si at 1.80 Å and La at 2.56 Å.", "r²SCAN": 660.0, "HSE06": 680.0, "PBEsol": 645.0, "RPBE": 636.0}, {"member": "0", "note": "In r²SCAN it lies 57% above the host's phonon bands. The light atom with the largest share is N (64%), which is nearest to Si at 1.71 Å and La at 2.49 Å.", "r²SCAN": 867.0, "HSE06": 878.0, "PBEsol": 845.0, "RPBE": 848.0}, {"member": "+2", "note": "In r²SCAN it lies 55% above the host's phonon bands. The light atom with the largest share is Si (40%), which is nearest to O at 1.65 Å and O at 1.66 Å.", "r²SCAN": 857.0, "HSE06": 862.0, "PBEsol": 827.0, "RPBE": 832.0}, {"member": "+3", "note": "In r²SCAN it lies 95% above the host's phonon bands. The light atom with the largest share is N (56%), which is nearest to O at 1.37 Å and Si at 1.81 Å.", "r²SCAN": 1076.0, "HSE06": 1174.0, "PBEsol": 1082.0, "RPBE": 1042.0}], "agreement": {"margin": 10.0, "all methods": {"on_each_member's_sign": {"agree": 4, "disagree": 0}, "on_each_pair's_order": {"agree": 5, "disagree": 0, "too_close_to_tell": 1}}, "HSE06 against r²SCAN": {"on_each_member's_sign": {"agree": 4, "disagree": 0}, "on_each_pair's_order": {"agree": 5, "disagree": 0, "too_close_to_tell": 1}, "mean_difference": 33.5, "mean_absolute_difference_as_percent_of_the_mean_size": 3.9, "mean_absolute_difference_in_changes_between_members_as_percent_of_their_mean_size": 22.9}, "PBEsol against r²SCAN": {"on_each_member's_sign": {"agree": 4, "disagree": 0}, "on_each_pair's_order": {"agree": 5, "disagree": 0, "too_close_to_tell": 1}, "mean_difference": -15.2, "mean_absolute_difference_as_percent_of_the_mean_size": 2.1, "mean_absolute_difference_in_changes_between_members_as_percent_of_their_mean_size": 9.1}, "RPBE against r²SCAN": {"on_each_member's_sign": {"agree": 4, "disagree": 0}, "on_each_pair's_order": {"agree": 5, "disagree": 0, "too_close_to_tell": 1}, "mean_difference": -25.5, "mean_absolute_difference_as_percent_of_the_mean_size": 2.9, "mean_absolute_difference_in_changes_between_members_as_percent_of_their_mean_size": 3.7}}}]}